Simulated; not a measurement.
{"formula": "RbLa2NbO6", "space_group": "C2/m", "property": "orbital make-up of the electronic states", "method": {"name": "r²SCAN, with Löwdin's projections of the states", "program": "our DFT code", "known_error": "In our tests on 61 crystals, our DFT code and VASP agreed within 0.05 eV on a centre and 1 point on a share nine times in ten, but another choice of orbitals often changes a share by 10 to 60% of itself, and typically moves a centre by 0.1 eV, or by 0.3 for an early metal's d and 0.7 for a metal's p."}, "notes": ["Our DFT code projects the states on free atoms' orbitals, made orthogonal by Löwdin's method, and our own script averages over energy, so counts and shares are approximate.", "A shell's centre is the mean energy of the middle 80% of its filled states, over all its element's atoms, and its marks are the means around their 10% and 90% points. Its count includes its share of the bonds, so a formally empty shell has one too.", "What a shell has below the lowest energy that is counted, as in the 2s bands of N, O and F, is left out, so its count can be short.", "Energies are from the valence-band top, and states are counted down to −12 eV, or −17 for Rb 4p. A shell may have gaps between its marks, so its centre is a mean and needn't be a level. Weight in a distant band can pull a mark far out, and the centre too.", "The shares of the highest filled and the lowest empty state are means over any states that are degenerate with them. Those within 0.3 eV can differ, since a flatter band nearby can outweigh that state.", "The rest of the states lies in shells that aren't named, such as most elements' outer s, or in no orbital, as between the atoms. Most metals' empty p shells aren't projected on, so their neighbours' counts and shares take in part of that weight.", "The d shell of La is wide enough to take in part of the neighbours' states, so its weight in the filled states can be too high.", "The f shell of La is empty in the free atom, so its count is mixed in from other states, and its weight in the filled states depends much on the projection.", "r²SCAN puts the empty f levels of La too low, so their share of the lowest empty states can be too high.", "These states are calculated without spin–orbit coupling, which would split Rb 4p.", "The remaining notes are on the crystal's structure and ground state.", "In a wide-gap oxide of Ti, V, Nb, Ta, Mo or W, the gap in r²SCAN is typically 0 to 15% below the measured edge of absorption, by our tests."], "values": {"filled_shells": {"Rb 4p": {"electrons_per_atom": 5.9, "centre_eV": -9.21, "lower_mark_eV": -9.7, "upper_mark_eV": -8.6}, "La 5d": {"electrons_per_atom": 1.1, "centre_eV": -2.0, "lower_mark_eV": -3.3, "upper_mark_eV": -0.7}, "La 4f": {"electrons_per_atom": 0.2, "centre_eV": -0.97, "lower_mark_eV": -2.5, "upper_mark_eV": -0.2}, "Nb 4d": {"electrons_per_atom": 2.6, "centre_eV": -3.05, "lower_mark_eV": -3.4, "upper_mark_eV": -2.3}, "O 2p": {"electrons_per_atom": 4.8, "centre_eV": -1.55, "lower_mark_eV": -3.2, "upper_mark_eV": -0.3}}, "shares_within_0.3_eV_of_the_valence_band_top_percent": {"O 2p": 92, "La 4f": 2, "La 5d": 2, "the rest": 3}, "shares_within_0.3_eV_of_the_conduction_band_bottom_percent": {"La 5d": 35, "Nb 4d": 31, "O 2p": 15, "La 4f": 12, "the rest": 7}, "shares_of_the_highest_filled_state_percent": {"O 2p": 93, "La 5d": 2, "La 4f": 2, "the rest": 3}, "shares_of_the_lowest_empty_state_percent": {"La 5d": 50, "Nb 4d": 17, "O 2p": 15, "La 4f": 11, "the rest": 6}}, "structure": {"cell": {"a": 12.926, "b": 5.825, "c": 8.966, "beta": 106.24}, "sites": [["Rb", "4i", 0.1182, 0, 0.4779], ["La", "4i", 0.1303, 0, 0.9306], ["La", "4i", 0.4125, 0, 0.7957], ["Nb", "4i", 0.3411, 0, 0.2928], ["O", "4g", 0, 0.2518, 0], ["O", "4i", 0.3303, 0, 0.4926], ["O", "8j", 0.0513, 0.2728, 0.7149], ["O", "8j", 0.2364, 0.2305, 0.1694]], "relaxed_in": "r²SCAN", "starting_structure": "a guess, made by putting other elements into another crystal's structure, and relaxing or resizing it with learned potentials"}, "ground_state": {"method": "r²SCAN", "program": "our DFT code", "energy_above_hull_meV_per_atom": 0, "magnetic_order": "none"}, "notes_on_the_results": {"notes": ["The highest energy at which Rb 4p holds most of the states is −8.61 eV, and the next band begins 5.00 eV above that."]}, "run_times": {"this_property": ["Our DFT code, r²SCAN single point with density of states (20 atoms, 75 k-points, 847-point k-mesh for the density of states): 96 s on 16 vCPUs (Intel Xeon)."]}}